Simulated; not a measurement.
{"formula": "SrPt2Zn", "space_group": "R-3m", "property": "Bader charges", "method": {"name": "r²SCAN, with Bader's analysis of the density", "program": "our DFT code", "known_error": "In our tests on over 100 crystals, our DFT code's and VASP's mean charges of an element differed by 0.01 e in the median, and by about 0.3 e at most, in perchlorates, where our DFT code's match a calculation with all the electrons."}, "notes": ["Sites are numbered by element in the order of the structure's list, and are given only where an element's atoms differ by 0.05 e or more.", "A Bader charge is not an oxidation state: in a salt it's usually smaller, and in an alloy it also counts how the atoms share the space.", "Our own script averages the atoms' charges, and gives any maximum of the density on a bond between two like atoms of a non-metal or metalloid to those atoms.", "Electrons between the atoms, as in an electride, count as an atom's unless the density has a maximum there.", "The values leave out spin–orbit coupling."], "structure": {"cell": {"a": 5.642, "c": 24.8}, "sites": [["Sr", "3a", 0, 0, 0], ["Sr", "6c", 0, 0, 0.1393], ["Pt", "18h", 0.1665, 0.8335, 0.2525], ["Zn", "3b", 0, 0, 0.5], ["Zn", "6c", 0, 0, 0.3329]], "relaxed_in": "r²SCAN", "starting_structure": "a guess, made by putting other elements into another crystal's structure, and relaxing or resizing it with learned potentials"}, "values": {"mean_charges_e": {"Sr": 1.38, "Pt": -0.89, "Zn": 0.4}, "charges_of_unlike_sites_e": {"Sr1": 1.43, "Sr2": 1.35, "Zn1": 0.28, "Zn2": 0.46}, "mean_basin_volumes_Å3": {"Sr": 17.2, "Pt": 22.8, "Zn": 13.0}}, "ground_state": {"method": "r²SCAN", "program": "our DFT code", "energy_above_hull_meV_per_atom": 0, "magnetic_order": "none"}, "run_times": {"this_property": ["Our DFT code, r²SCAN single point with Bader charges (12 atoms, 392 k-points): 37 s on 4 vCPUs (AMD EPYC)."]}}